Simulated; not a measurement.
{"property": "nucleation of a metal on a surface: a small cluster, flat against heaped", "metal": "Mo", "atoms": 2, "substrate": "bare C54-TiSi₂(001)", "series": ["Mo clusters on bare C54-TiSi₂(001), by the number of atoms", "Clusters of 2 atoms on bare C54-TiSi₂(001), by the metal", "Clusters of 2 Mo atoms, by the substrate"], "slab": "The slab was cut from the bulk crystal, with 4 atomic layers. The lowest 2 are held at the bulk's places. Its cell has 96 atoms. This four-layer slab takes a slight (2×1) distortion, which is calculated and not a measured one. This clean face is only metastable. ", "method": "Plane-wave PAW DFT, with a dipole correction, a 3×3 k-mesh and 0.15 eV of Gaussian smearing, from which the energies are extrapolated to none. r²SCAN+rVV10 (cutoff 450 eV) chose the structures. RPBE (420 eV) and PBEsol (420 eV) relaxed those again wherever they give a value, with no wider search. All are on r²SCAN+rVV10's lattice. In the DFT code each final energy had a search for lower electronic states with collinear spins, which doesn't try every magnetic order. There is no spin–orbit, zero-point or thermal term, and no vibrations were calculated. The free atom is in each method's lowest state, which needn't be the real atom's.", "search": "The learned potentials PET-MAD-S v1.6.0 and PET-OMat-S v1.0.0 (with D3) and a third one relaxed 350 random, grown and altered starts, and any that split or came within 4.3 Å of its periodic image was dropped. r²SCAN+rVV10 at 450 eV on a 2×2 k-mesh shifted off Γ began to relax 11 of their low structures, and went on with 4, of which 3 had the full settings. A potential also chose some of the relaxations' steps, but every structure here ends on DFT's own forces (at most 0.06 eV/Å, or 0.08 in the other relaxed methods).", "definitions": "A cluster is heaped if an atom sits on top of others, or stands over 1.2 Å above one and clearly further from the slab, so an upright one counts. Any other is called flat, and can be tilted, puckered or even three-dimensional. Either may be a saddle. One under which a bond of the slab has parted counts apart, as reacted. Reactions, alloying and defects weren't searched for. But for their difference, the energies are of the lower of flat and heaped, and a positive binding is a gain.", "known_errors": "This method missed our own marks against measurements. In r²SCAN+rVV10, dimers' binding on metals had a median error of 47% (0.09 eV; always guessing the measured median gives 34%), too strong in 6 of 14, with the right sign in 10 of 11 changes over 0.1 eV. Lone atoms' binding, nearly all on metals, had a median error of 26% (0.53 eV; always guessing the measured median gives 15%), too strong in 21 of 26, with the right sign in 48 of 62 changes over 0.1 eV. Whether the flat cluster of six is the lower gave the observed wetting in 50 of 59 pairs, and wrongly said 'wets' in 9 and 'does not wet' in 0, while guessing that metals alone are wetted gets 50. No nitride, silica or passivated face was among these. A search of twice the effort from another seed, on 25 random pairs of this sort, ended over 0.1 eV lower for 8 of 129 structures and as much higher for 1 (by at most 1.2 eV, or 11% of that one's binding against free atoms). It found 6 forms that the first hadn't, and missed 3. With a denser mesh (and a metal one layer thicker) or a wider sheet, the binding per atom of 12 clusters of four against free atoms moved by at most 0.09 eV (2%). Heaped less flat moved by at most 0.11 eV (10% of its mean size), but for one case whose new search missed the lowest heap, by 2.0 eV.", "doubts": ["Some of these results are doubtful; see the notes after them."], "energies_eV": {"binding per atom, against lone adatoms": {"r²SCAN+rVV10": 0.39, "RPBE": 0.35, "PBEsol": 0.42}, "binding of the last atom, against a lone adatom": {"r²SCAN+rVV10": 0.78, "RPBE": 0.71, "PBEsol": 0.84}, "energy per atom over the bulk metal": {"r²SCAN+rVV10": 1.73, "RPBE": 1.49, "PBEsol": 1.67}, "binding per atom, against free atoms": {"r²SCAN+rVV10": 4.26, "RPBE": 4.16, "PBEsol": 5.45}}, "agreement_on_the_sign": {"binding per atom, against lone adatoms": "all 3 methods agree"}, "forms_not_found": {"heaped": "The potentials' search gave no heaped structure, so DFT tried none."}, "reacted_over_the_lowest_intact_in_r²SCAN+rVV10_eV": -2.8, "structures_in_r²SCAN+rVV10": {"surface_cell_ang": [[12.55, 0.0], [-1.76, 12.49]], "flat": {"shape": "a line", "raised_atoms": 0, "distances_between_neighbours_ang": [2.4], "each_atom's_nearest_in_the_slab_ang": ["Si 2.38, Si 2.41", "Si 2.37, Si 2.39"], "heights_over_the_clean_slab's_highest_atom_but_H_ang": [1.78, 1.73], "largest_move_of_a_slab_atom_but_H_ang": 0.35, "bader_charge_e": -0.64, "atoms'_Hirshfeld_moments_muB": [1.1, 0.7], "moment_of_the_cell_muB": 2.1, "work_function_eV": 3.66, "binding_within_the_cluster_lifted_off_and_frozen_eV": 1.94, "binding_of_that_frozen_cluster_to_the_slab_eV": 6.58, "distance_to_its_periodic_image_ang": 10.3, "atoms_from_its_middle_ang": ["Mo -1.14 -0.37 0.02", "Mo 1.14 0.37 -0.02"], "nearest_slab_atoms_ang": ["Si 0.19 -0.67 -1.92", "Si 2.02 1.73 -1.78", "Si -2.71 0.19 -1.71", "Ti 2.82 -0.97 -1.78", "Ti -1.71 -2.47 -1.81", "Ti -0.69 1.98 -1.77"]}, "reacted": {"shape": "a line", "distances_between_neighbours_ang": [2.37], "each_atom's_nearest_in_the_slab_ang": ["Si 2.56, Si 2.58, Ti 2.62, Ti 2.83, Si 2.83", "Si 2.45, Si 2.54, Si 2.55, Si 2.57, Ti 2.77, Ti 2.79"], "heights_over_the_clean_slab's_highest_atom_but_H_ang": [0.93, -0.23], "slab_bonds_parted": {"Si–Si": 11, "Si–Ti": 7, "Ti–Ti": 1}, "largest_move_of_a_slab_atom_but_H_ang": 2.65, "bader_charge_e": -0.06, "atoms'_Hirshfeld_moments_muB": [0.0, 0.0], "moment_of_the_cell_muB": 0.0, "work_function_eV": 4.41, "distance_to_its_periodic_image_ang": 11.0, "atoms_from_its_middle_ang": ["Mo -0.41 -0.95 0.58", "Mo 0.41 0.95 -0.58"], "nearest_slab_atoms_ang": ["Si -0.97 0.88 -2.61", "Si 1.81 0.22 -2.57", "Si 2.90 1.43 -0.50", "Si 0.49 -3.21 -0.22", "Si -1.36 1.66 1.13", "Si -2.40 0.25 -0.54", "Ti -2.22 -2.51 -0.46", "Ti 2.26 -1.09 -0.36", "Ti 0.95 2.79 -2.60", "Si -0.43 3.65 -0.41", "Ti 0.00 -1.78 -2.42"]}}, "lone_adatom": {"binding_against_the_free_atom_eV": {"r²SCAN+rVV10": 3.87, "RPBE": 3.81, "PBEsol": 5.03}, "in_r²SCAN+rVV10": {"each_atom's_nearest_in_the_slab_ang": ["Si 2.30, Si 2.31, Ti 2.60"], "heights_over_the_clean_slab's_highest_atom_but_H_ang": [1.63], "largest_move_of_a_slab_atom_but_H_ang": 0.29, "bader_charge_e": -0.58, "atoms'_Hirshfeld_moments_muB": [0.4], "moment_of_the_cell_muB": 0.6, "work_function_eV": 3.62}}, "free_atom's_unpaired_electrons": {"r²SCAN+rVV10": 6.0, "RPBE": 6.0, "PBEsol": 6.0}, "bulk_metal_cohesive_energy_eV": {"r²SCAN+rVV10": 5.99, "RPBE": 5.65, "PBEsol": 7.12}, "clean_slab_in_r²SCAN+rVV10": {"work_function_eV": 3.84}, "notes_on_the_results": {"doubts": ["With 1 and 2 Mo a reacted structure lies lower in r²SCAN+rVV10, so the intact ones that the energies use are only metastable."]}, "run_times": ["relaxations with a learned potential, and not DFT, 5 runs (97 to 98 atoms): 1 to 14 s each on one shared H100.", "search for a cluster's structures on the learned potential PET-MAD-S v1.6.0, 2 runs (97 to 98 atoms): 374 to 1,132 s each on 8 vCPUs (AMD EPYC, Intel Xeon).", "search for a cluster's structures on the learned potential PET-OMat-S v1.0.0, 2 runs (97 to 98 atoms): 158 to 647 s each on 8 vCPUs (AMD EPYC, Intel Xeon).", "r²SCAN+rVV10 points of a first look at a cluster, in the DFT code, 12 runs (97 to 98 atoms): 96 to 429 s each on 16 vCPUs (AMD EPYC, Intel Xeon).", "r²SCAN+rVV10 points of a first look at a cluster (first steps chosen on PET-MAD-S v1.6.0, corrected to them), in the DFT code, 6 runs (97 to 98 atoms): 133 to 494 s each on 16 vCPUs (AMD EPYC, Intel Xeon).", "r²SCAN+rVV10 points of a first look at a cluster (first steps chosen on PET-OMat-S v1.0.0, corrected to them), in the DFT code, 5 runs (97 to 98 atoms): 138 to 439 s each on 16 vCPUs (AMD EPYC, Intel Xeon).", "r²SCAN+rVV10 points that relax a cluster (first steps chosen on PET-MAD-S v1.6.0, corrected to them), in the DFT code (98 atoms): 113 s on 16 vCPUs (AMD EPYC).", "r²SCAN+rVV10 points that relax a cluster, in the DFT code (98 atoms): 405 s on 8 vCPUs (Intel Xeon).", "r²SCAN+rVV10 points that relax a cluster, with the search for lower states (first steps chosen on PET-MAD-S v1.6.0, corrected to them), in the DFT code, 2 runs (97 to 98 atoms): 362 to 904 s each on 32 vCPUs (AMD EPYC, Intel Xeon).", "r²SCAN+rVV10 points that relax a cluster, with the search for lower states, in the DFT code, 2 runs (98 atoms): 714 to 979 s each on 32 vCPUs (AMD EPYC).", "RPBE points that relax a cluster, with the search for lower states (first steps chosen on PET-MAD-S v1.6.0, corrected to them), in the DFT code (98 atoms): 600 s on 32 vCPUs (AMD EPYC).", "PBEsol points that relax a cluster, with the search for lower states (first steps chosen on PET-MAD-S v1.6.0, corrected to them), in the DFT code (98 atoms): 391 s on 32 vCPUs (AMD EPYC).", "r²SCAN+rVV10 single points of a cluster lifted off its slab, with the search for lower states, in the DFT code (2 atoms): 38 s on 8 vCPUs (AMD EPYC).", "r²SCAN+rVV10 relaxation of a clean slab (96 atoms): 940 s on 16 vCPUs (AMD EPYC).", "test of whether clusters break a slab's bonds, on the learned potential PET-MAD-S v1.6.0 (100 atoms): 416 s on 4 vCPUs (AMD EPYC).", "test of whether clusters break a slab's bonds, on the learned potential PET-OMat-S v1.0.0 (100 atoms): 189 s on 4 vCPUs (AMD EPYC).", "drawing of a cluster's random starts, 14 runs (97 to 102 atoms): 1 to 2 s each on 4 vCPUs (AMD EPYC).", "r²SCAN+rVV10 points that relax a cluster (first steps chosen on PET-MAD-S v1.6.0, corrected to them), in the DFT code (97 atoms): 105 s on 8 vCPUs (AMD EPYC).", "r²SCAN+rVV10 points that relax a cluster, with the search for lower states (first steps chosen on PET-OMat-S v1.0.0, corrected to them), in the DFT code (97 atoms): 545 s on 32 vCPUs (AMD EPYC).", "RPBE relaxation of a clean slab, 2 runs (96 atoms): 62 to 275 s each on 16 vCPUs (AMD EPYC).", "RPBE points that relax a cluster, with the search for lower states (first steps chosen on PET-OMat-S v1.0.0, corrected to them), in the DFT code (97 atoms): 277 s on 32 vCPUs (Intel Xeon).", "PBEsol relaxation of a clean slab, 2 runs (96 atoms): 104 to 673 s each on 16 vCPUs (Intel Xeon).", "PBEsol points that relax a cluster, with the search for lower states (first steps chosen on PET-OMat-S v1.0.0, corrected to them), in the DFT code (97 atoms): 372 s on 32 vCPUs (Intel Xeon).", "r²SCAN+rVV10 single point of a clean slab, with the search for lower states, in the DFT code (96 atoms): 732 s on 16 vCPUs (AMD EPYC).", "r²SCAN+rVV10 states of a free atom in the DFT code (1 atoms): 25 s on 8 vCPUs (AMD EPYC).", "r²SCAN+rVV10 relaxation of a bulk metal in the DFT code (1 atoms): 9 s on 8 vCPUs (AMD EPYC).", "RPBE single point of a clean slab, with the search for lower states, in the DFT code (96 atoms): 512 s on 16 vCPUs (AMD EPYC).", "RPBE states of a free atom in the DFT code (1 atoms): 9 s on 8 vCPUs (AMD EPYC).", "RPBE relaxation of a bulk metal in the DFT code (1 atoms): 7 s on 8 vCPUs (AMD EPYC).", "PBEsol single point of a clean slab, with the search for lower states, in the DFT code (96 atoms): 414 s on 16 vCPUs (Intel Xeon).", "PBEsol states of a free atom in the DFT code (1 atoms): 10 s on 8 vCPUs (AMD EPYC).", "PBEsol relaxation of a bulk metal in the DFT code (1 atoms): 7 s on 8 vCPUs (AMD EPYC)."]}